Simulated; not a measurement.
{"material": "F-43m GaN(110) on Pnma MgB₄(101)", "family": "junctions of semiconductors and insulators", "design": {"substrate": "MgB4", "film": "GaN F-43m", "fit": 1}, "method": "One abrupt interface between two stoichiometric slabs in vacuum, at 0 K, with the film strained to the substrate. Indices are on the axes of each space group's standard setting. Each crystal was relaxed beforehand in r²SCAN+rVV10 in VASP. The learned potential PET-MAD ranked its faces and endings, and with D3 chose the arrangement, and but for magnetic metals and some other magnets set the film's thinning and inner displacements and each slab's far face, which DFT holds as they are. r²SCAN+rVV10 in our DFT code (PAW, 480 eV, dipole correction) relaxed up to 6 Å on each side of the interface, and the same atoms of each slab alone, for up to three pairs of endings. The values are those of the pair with the highest work of separation less the cost of its two cuts, which is the potential's less what the bare slabs gain in DFT. Band edges are those of the unstrained bulk crystals in HSE06, plus any spin–orbit shift from r²SCAN in VASP, lined up by the atoms' potentials in each slab's middle, and followed to the interface along any field there.", "check_against_measurements": {"summary": "The valence offsets were compared with published measurements on 103 pairs, whatever face was measured, and the conduction offsets on 40, many of them derived from measured gaps. They were 0.91 and 0.93 eV off (root mean square). Half of the valence offsets were within 0.38 eV, but 19 missed by over 1 eV, and the worst by 3.9 eV. Sorted afterwards, those with a face that is said to be made neutral by a partly filled plane, or with a warning of a field, did no better than predicting no change, and those with a gap of over 6 eV were about 1.2 eV off. The work and the dipole are unchecked. About a fifth of the library was added after this comparison: most of its magnets, ordered alloys and semimetals, every crystal of over 24 atoms, and those with Pr, Nd or a noble gas.", "properties": {"valence offset": {"bar": "missed, with a mean error in a change of 0.92 eV, against a bar of 0.35 and 1.76 for predicting no change", "least_change_taken_as_resolved": "0.95 eV"}, "conduction offset": {"bar": "missed, with a mean error in a change of 0.70 eV, against a bar of 0.35 and 1.42 for predicting no change", "least_change_taken_as_resolved": "0.95 eV"}}}, "known_limit": "Our DFT code often warns that a k-mesh, which is shifted off Γ, lacks the crystal's symmetry. For 107 bulk crystals with that warning, the HSE06 gaps were within 0.1 eV of VASP's. Its effect on the slabs is untested.", "warnings": ["Nothing tests how far the two crystals would react in time, or whether this interface could be grown. Other faces, endings or oxygen contents can give very different values."], "caution": "Some of these results are doubtful; see the notes after them.", "substrate": {"formula": "MgB4", "space_group": "Pnma", "lattice_lengths_A": [5.467, 4.377, 7.393], "face": "(101)", "cells_in_the_ending": 1, "outer_planes_before_relaxing": "MgB, Mg at 0.5 Å, B₃ at 1.0 Å, B₄ at 1.5 Å", "on_the_relaxed_bare_face": "each element's outermost atom lies at a depth of 0.0 Å for Mg and 0.2 Å for B", "hse06_gap_eV": 0.67, "r2scan_rvv10_gap_without_spin_orbit_coupling_eV": 0.44, "spin_orbit_coupling_included": false, "bare_ionisation_energy_eV": 2.86, "bare_electron_affinity_eV": 2.18}, "film": {"formula": "GaN", "space_group": "F-43m", "lattice_lengths_A": [4.497, 4.497, 4.497], "face": "(110)", "cells_in_the_ending": 1, "outer_planes_before_relaxing": "GaN, GaN at 1.6 Å", "on_the_relaxed_bare_face": "each element's outermost atom lies at a depth of 0.0 Å for N and 0.2 Å for Ga", "note": "The lattice lengths are the unstrained crystal's, and the bare levels the strained film's.", "hse06_gap_eV": 3.0, "r2scan_rvv10_gap_without_spin_orbit_coupling_eV": 2.14, "spin_orbit_coupling_included": true, "bare_ionisation_energy_eV": 6.64, "bare_electron_affinity_eV": 3.63}, "fit": "3 cells of GaN(110) on 1 of MgB₄(101), with [001] along [010], in 40.2 Å² and 172 atoms; the film is strained by −2.6% and −3.6% in the plane and +1.8% along its normal", "values": {"valence_offset_eV": -2.38, "conduction_offset_eV": -0.05, "work_of_separation_J_per_m2": 2.51, "shortest_distance_across_A": 1.55, "interface_dipole_eV": 1.4, "alignment": "between types I and II, as the two conduction edges are nearly level"}, "standard_errors": {}, "definitions": {"valence_offset_eV": "The film's valence edge less the substrate's.", "conduction_offset_eV": "The film's conduction edge less the substrate's.", "work_of_separation_J_per_m2": "The energy to part the interface into two relaxed slabs, with the film still strained.", "shortest_distance_across_A": "The shortest distance between an atom of the substrate and one of the film.", "interface_dipole_eV": "How far joining raises the film's levels against the substrate's, from where a common vacuum level puts them."}, "search": ["the learned potential PET-MAD, with D3's dispersion, relaxed 32 placings, and has a work of separation of 2.67 J/m² for this one", "MgB₄ ends, before relaxing and in one cell of its face, in MgB, Mg at 0.5 Å, B₃ at 1.0 Å, B₄ at 1.5 Å", "GaN ends, before relaxing and in one cell of its face, in GaN, GaN at 1.6 Å"], "other_endings": [], "bonding": "shortest distance across 1.55 Å (N–B, the film's atom first); contacts within 1.17 times their covalent radii and 0.7 Å of both atoms' shortest: N–B 2.5 per nm² at 1.55 Å, N–Mg 5.0 per nm² at 2.00–2.02 Å, Ga–B 2.5 per nm² at 2.25 Å, Ga–Mg 5.0 per nm² at 2.57–2.68 Å", "structure": {"cell_A": [[4.377, 0.0, 0.0], [0.0, 9.195, 0.0], [0.0, 0.0, 53.76]], "symbols": "B Mg Mg B B B B B B B B B B B B B B Mg Mg B B Mg Mg B B B B B B B B B B B B B B Mg Mg B B Mg Mg B B B B B B B B B B B B B B Mg Mg B B Mg Mg B B B B B B B B B B B B B B Mg Mg B B Mg Mg B B B B B B B B B B B B B B Mg Mg B Ga N Ga N Ga N Ga N Ga N Ga N Ga N Ga N Ga N Ga N Ga N Ga N Ga N Ga N Ga N Ga N Ga N Ga N Ga N Ga N Ga N Ga N Ga N Ga N Ga N Ga N Ga N Ga N Ga N Ga N Ga N Ga N Ga N Ga N Ga N Ga N", "substrate_atoms": 100, "positions_from_the_learned_potential_A": [[1.1, 1.34, 6.76], [3.28, 8.07, 6.78], [1.05, 3.66, 6.67], [3.28, 4.79, 7.44], [4.1, 0.98, 7.49], [2.47, 0.98, 7.49], [1.09, 7.32, 7.7], [1.09, 9.06, 7.92], [4.12, 6.3, 7.99], [2.43, 6.3, 7.98], [0.25, 4.69, 8.65], [1.93, 4.69, 8.64], [3.28, 1.93, 8.82], [3.28, 3.66, 8.88], [0.26, 0.79, 9.24], [1.94, 0.79, 9.24], [1.09, 6.2, 9.21], [3.28, 7.73, 9.81], [1.1, 2.89, 10.09], [3.28, 0.85, 10.27], [1.09, 6.79, 10.85], [3.29, 4.77, 10.96], [1.09, 9.09, 11.37], [3.28, 1.47, 11.88], [4.12, 6.84, 11.9], [2.44, 6.84, 11.9], [1.09, 4.0, 12.2], [1.09, 5.73, 12.34], [4.12, 2.99, 12.45], [2.44, 2.99, 12.45], [0.25, 1.38, 13.07], [1.93, 1.38, 13.07], [3.28, 7.83, 13.18], [3.28, 0.37, 13.32], [0.25, 6.72, 13.63], [1.93, 6.72, 13.63], [1.09, 2.89, 13.64], [3.28, 4.47, 14.16], [1.09, 8.78, 14.55], [3.28, 6.78, 14.66], [1.09, 3.53, 15.26], [3.28, 1.53, 15.38], [1.09, 5.84, 15.77], [3.28, 7.42, 16.28], [4.12, 3.59, 16.3], [2.44, 3.59, 16.3], [1.09, 0.75, 16.6], [1.09, 2.48, 16.74], [4.12, 8.93, 16.85], [2.44, 8.93, 16.85], [0.25, 7.32, 17.47], [1.93, 7.32, 17.47], [3.28, 4.58, 17.58], [3.28, 6.31, 17.72], [0.25, 3.47, 18.02], [1.93, 3.47, 18.02], [1.09, 8.84, 18.04], [3.28, 1.22, 18.55], [1.09, 5.53, 18.94], [3.28, 3.53, 19.06], [1.09, 0.28, 19.66], [3.28, 7.47, 19.77], [1.09, 2.58, 20.16], [3.28, 4.17, 20.68], [4.12, 0.34, 20.69], [2.44, 0.34, 20.69], [1.09, 6.69, 21.0], [1.09, 8.43, 21.14], [4.12, 5.68, 21.24], [2.44, 5.68, 21.24], [0.25, 4.07, 21.87], [1.93, 4.07, 21.87], [3.28, 1.33, 21.97], [3.28, 3.06, 22.11], [0.25, 0.22, 22.42], [1.93, 0.22, 22.42], [1.09, 5.58, 22.43], [3.3, 7.21, 22.96], [1.11, 2.26, 23.49], [3.28, 0.35, 23.42], [1.1, 6.18, 24.07], [3.3, 4.24, 24.17], [1.12, 8.45, 24.67], [3.28, 1.15, 24.93], [4.14, 6.28, 25.12], [2.46, 6.26, 25.11], [1.1, 3.54, 25.58], [1.1, 5.24, 25.66], [4.13, 2.53, 25.71], [2.45, 2.55, 25.74], [0.25, 0.88, 26.08], [1.93, 0.88, 26.12], [3.28, 7.4, 26.21], [3.25, 9.08, 26.13], [0.31, 6.38, 26.89], [1.96, 6.32, 26.83], [1.09, 2.23, 26.92], [3.69, 4.11, 27.36], [4.13, 9.06, 28.09], [3.31, 6.53, 27.81], [4.22, 0.84, 46.84], [0.79, 2.38, 47.09], [1.83, 8.51, 45.46], [2.95, 0.84, 45.41], [4.02, 0.85, 43.78], [0.78, 8.51, 43.81], [1.82, 8.51, 42.19], [2.96, 0.85, 42.19], [4.01, 0.85, 40.57], [0.77, 8.51, 40.57], [1.82, 2.38, 38.95], [2.96, 0.85, 38.95], [4.01, 0.85, 37.33], [0.77, 2.38, 37.33], [1.82, 8.51, 35.71], [2.96, 0.85, 35.71], [4.02, 0.86, 34.13], [0.75, 8.5, 34.12], [1.85, 8.52, 32.57], [2.95, 0.86, 32.54], [4.01, 0.89, 30.94], [0.75, 8.51, 30.99], [1.83, 8.54, 29.42], [2.95, 0.84, 29.38], [4.22, 3.91, 46.84], [0.79, 5.44, 47.09], [1.83, 2.38, 45.46], [2.95, 3.91, 45.41], [4.02, 3.91, 43.78], [0.78, 2.38, 43.81], [1.82, 2.38, 42.19], [2.96, 3.91, 42.19], [4.01, 3.91, 40.57], [0.77, 2.38, 40.57], [1.82, 5.44, 38.95], [2.96, 3.91, 38.95], [4.01, 3.91, 37.33], [0.77, 5.44, 37.33], [1.82, 2.38, 35.71], [2.96, 3.91, 35.71], [4.01, 3.9, 34.09], [0.78, 2.39, 34.08], [1.82, 2.39, 32.45], [2.97, 3.91, 32.45], [4.0, 3.86, 30.8], [0.79, 2.38, 30.8], [1.77, 2.32, 29.04], [2.92, 3.88, 29.2], [4.22, 6.97, 46.84], [0.79, 8.51, 47.09], [1.83, 5.44, 45.46], [2.95, 6.97, 45.41], [4.02, 6.98, 43.78], [0.78, 5.44, 43.81], [1.82, 5.44, 42.19], [2.96, 6.98, 42.19], [4.01, 6.98, 40.57], [0.77, 5.44, 40.57], [1.82, 8.51, 38.95], [2.96, 6.98, 38.95], [4.01, 6.98, 37.33], [0.77, 8.51, 37.33], [1.82, 5.44, 35.71], [2.96, 6.98, 35.71], [4.01, 6.97, 34.11], [0.77, 5.44, 34.08], [1.83, 5.42, 32.48], [2.95, 6.96, 32.48], [4.05, 6.98, 30.91], [0.76, 5.43, 30.8], [1.91, 5.44, 29.31], [3.03, 7.02, 29.24]], "relaxed_positions_A": [[1.1, 1.34, 6.76], [3.28, 8.07, 6.78], [1.05, 3.66, 6.67], [3.28, 4.79, 7.44], [4.1, 0.98, 7.49], [2.47, 0.98, 7.49], [1.09, 7.32, 7.7], [1.09, 9.06, 7.92], [4.12, 6.3, 7.99], [2.43, 6.3, 7.98], [0.25, 4.69, 8.65], [1.93, 4.69, 8.64], [3.28, 1.93, 8.82], [3.28, 3.66, 8.88], [0.26, 0.79, 9.24], [1.94, 0.79, 9.24], [1.09, 6.2, 9.21], [3.28, 7.73, 9.81], [1.1, 2.89, 10.09], [3.28, 0.85, 10.27], [1.09, 6.79, 10.85], [3.29, 4.77, 10.96], [1.09, 9.09, 11.37], [3.28, 1.47, 11.88], [4.12, 6.84, 11.9], [2.44, 6.84, 11.9], [1.09, 4.0, 12.2], [1.09, 5.73, 12.34], [4.12, 2.99, 12.45], [2.44, 2.99, 12.45], [0.25, 1.38, 13.07], [1.93, 1.38, 13.07], [3.28, 7.83, 13.18], [3.28, 0.37, 13.32], [0.25, 6.72, 13.63], [1.93, 6.72, 13.63], [1.09, 2.89, 13.64], [3.28, 4.47, 14.16], [1.09, 8.78, 14.55], [3.28, 6.78, 14.66], [1.09, 3.53, 15.26], [3.28, 1.53, 15.38], [1.09, 5.84, 15.77], [3.28, 7.42, 16.28], [4.12, 3.59, 16.3], [2.44, 3.59, 16.3], [1.09, 0.75, 16.6], [1.09, 2.48, 16.74], [4.12, 8.93, 16.85], [2.44, 8.93, 16.85], [0.25, 7.32, 17.47], [1.93, 7.32, 17.47], [3.28, 4.58, 17.58], [3.28, 6.31, 17.72], [0.25, 3.47, 18.02], [1.93, 3.47, 18.02], [1.09, 8.84, 18.04], [3.28, 1.22, 18.55], [1.09, 5.53, 18.94], [3.28, 3.53, 19.06], [1.09, 0.28, 19.66], [3.28, 7.47, 19.77], [1.09, 2.58, 20.16], [3.28, 4.17, 20.68], [4.12, 0.34, 20.69], [2.44, 0.34, 20.69], [1.09, 6.69, 21.0], [1.09, 8.43, 21.14], [4.12, 5.68, 21.24], [2.44, 5.68, 21.24], [0.25, 4.07, 21.87], [1.93, 4.07, 21.87], [3.28, 1.33, 21.97], [3.28, 3.06, 22.11], [0.25, 0.22, 22.42], [1.93, 0.22, 22.42], [1.09, 5.58, 22.43], [3.29, 7.19, 22.96], [1.1, 2.22, 23.49], [3.28, 0.34, 23.43], [1.08, 6.2, 24.05], [3.27, 4.23, 24.18], [1.11, 8.43, 24.71], [3.28, 1.13, 24.94], [4.11, 6.28, 25.09], [2.43, 6.27, 25.09], [1.1, 3.54, 25.55], [1.08, 5.24, 25.63], [4.14, 2.52, 25.7], [2.45, 2.54, 25.73], [0.26, 0.88, 26.08], [1.93, 0.88, 26.1], [3.26, 7.39, 26.23], [3.25, 9.07, 26.14], [0.26, 6.35, 26.84], [1.92, 6.33, 26.82], [1.11, 2.25, 26.9], [3.76, 4.08, 27.38], [4.1, 8.98, 28.1], [3.28, 6.48, 27.8], [4.26, 0.84, 46.87], [0.83, 2.38, 47.12], [1.88, 8.51, 45.49], [2.99, 0.85, 45.45], [4.06, 0.85, 43.82], [0.82, 8.51, 43.84], [1.87, 8.51, 42.22], [3.0, 0.85, 42.22], [4.05, 0.85, 40.6], [0.81, 8.51, 40.6], [1.87, 2.38, 38.99], [3.0, 0.85, 38.99], [4.05, 0.85, 37.37], [0.81, 2.38, 37.37], [1.87, 8.51, 35.75], [3.0, 0.85, 35.75], [4.06, 0.86, 34.15], [0.8, 8.5, 34.17], [1.89, 8.52, 32.6], [2.99, 0.86, 32.57], [4.03, 0.89, 30.95], [0.78, 8.51, 31.05], [1.84, 8.51, 29.47], [2.97, 0.82, 29.38], [4.26, 3.91, 46.87], [0.83, 5.44, 47.12], [1.88, 2.38, 45.49], [2.99, 3.91, 45.45], [4.06, 3.91, 43.82], [0.82, 2.38, 43.84], [1.87, 2.38, 42.22], [3.0, 3.91, 42.22], [4.05, 3.91, 40.6], [0.81, 2.38, 40.6], [1.87, 5.44, 38.99], [3.0, 3.91, 38.99], [4.05, 3.91, 37.37], [0.81, 5.44, 37.37], [1.87, 2.38, 35.75], [3.0, 3.91, 35.75], [4.04, 3.91, 34.11], [0.82, 2.39, 34.12], [1.85, 2.39, 32.46], [3.01, 3.91, 32.48], [4.04, 3.86, 30.81], [0.83, 2.37, 30.82], [1.81, 2.33, 29.04], [2.97, 3.88, 29.23], [4.26, 6.97, 46.87], [0.83, 8.51, 47.12], [1.88, 5.44, 45.49], [2.99, 6.98, 45.45], [4.06, 6.98, 43.82], [0.82, 5.44, 43.84], [1.87, 5.44, 42.22], [3.0, 6.98, 42.22], [4.05, 6.98, 40.6], [0.81, 5.44, 40.6], [1.87, 8.51, 38.99], [3.0, 6.98, 38.99], [4.05, 6.98, 37.37], [0.81, 8.51, 37.37], [1.87, 5.44, 35.75], [3.0, 6.98, 35.75], [4.05, 6.97, 34.13], [0.81, 5.44, 34.11], [1.86, 5.42, 32.49], [2.99, 6.96, 32.5], [4.08, 6.97, 30.92], [0.81, 5.44, 30.83], [1.95, 5.44, 29.3], [3.1, 7.05, 29.23]], "largest_force_eV_per_A": 0.075}, "notes_on_the_results": {"warnings": ["The joined cell has rearranged, moving an atom of Mg in MgB₄ by 1.6 Å, and another search could end elsewhere."]}, "run_times": ["structure search with the learned potential PET-MAD and D3 (172 atoms): 370 s on 16 vCPUs (AMD EPYC).", "r²SCAN+rVV10 potentials and edges of a bulk crystal in our DFT code, 2 runs (2 to 20 atoms): 4 to 6 s each on 16 vCPUs (AMD EPYC).", "HSE06 band edges of a bulk crystal in our DFT code, 2 runs (2 to 20 atoms): 4 to 6 s each on 16 vCPUs (AMD EPYC).", "r²SCAN+rVV10 relaxation of a slab in our DFT code, 3 runs (72 to 172 atoms): 89 to 358 s each on 16 vCPUs (AMD EPYC, Intel Xeon).", "r²SCAN+rVV10 single point of a slab in our DFT code, 3 runs (72 to 172 atoms): 56 to 151 s each on 16 vCPUs (Intel Xeon)."]}